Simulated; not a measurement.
{"film": "amorphous In–Ga–Zn oxide (In:Ga:Zn = 1:3:2)", "defect": "an oxygen vacancy", "series": "Oxygen vacancies in amorphous In–Ga–Zn oxide (In:Ga:Zn = 1:3:2), from site to site", "method": "Plane-wave PAW DFT in our DFT code, at the one k-point (¼, ¼, ¼) and at the film's own fixed lattice. r²SCAN found the structures, with the middle of a smooth cutoff at 330 eV in the searches and then at 540 eV. HSE06, DD-PBE0 and HISS are single points at those structures, at 510 eV. DD-PBE0 has 1/ε∞ = 0.294 of exact exchange, by the film's calculated ε∞, and HISS is a double range-separated hybrid. An even number of electrons was relaxed without spin, and then tested for a lower magnetic state in r²SCAN, but in the hybrids only at saddles with a narrow gap. \"HSE06, relaxed\" is no single point, but has each structure converged again in HSE06. At each charge DFT relaxed starting structures about the site, and for a full shell that stayed there a learned potential proposed more. The lowest form at the site was taken, which needn't be the lowest in the cell. Where hops were searched, it then settled, step by step, into any lower minimum that it reaches with its electrons kept, either over less than 0.2 eV or, if that minimum is no hop away, by a way no higher than its lowest hop. Values are for the settled form unless they say otherwise. A vacancy lies at that O site of the perfect film which is left over when all O are matched to those by the least movement, so it can move while trapped electrons stay on some of the same metals. An ionised one often settles at another site, and its main level then includes that move. Annealing, which wasn't done, would let an ionised one find lower sites and the glass close up further about it, and so raise its levels. A hop moves an O or H by over 1.5 Å to another site, or changes what an H is bonded to. It keeps any trapped electrons at every minimum and saddle on its way, and in r²SCAN has a barrier back of at least 0.15 eV. Its barrier is r²SCAN's highest saddle over the start, with no zero-point energy or correction for images. Where it has several, those within 0.1 eV of that one were tested too, and some lower ones, as where its prefactor is large. Its rate adds the waiting time over any of them that lengthens the wait by a quarter or more in some method. An untested one may still be the slowest. A rate is along that one way, and counts no time in any minimum but the start. A hop's end may fall further. A single hop may be undone, so these aren't the activation energies of diffusion. Climbing-image nudged elastic bands (NEBs) ran towards the likeliest neighbouring minima. A saddle was sought at each hump, and any that converged was relaxed down both sides, until saddles, or NEBs with no hump, joined the two ends, or a few rounds had run. The lowest hops found are given, with each sort of end in turn. Rates are from harmonic transition-state theory with quantum modes and no thermal expansion, times Skodje and Truhlar's tunnelling factor for a parabolic barrier. A prefactor is one saddle's rate divided by exp(−barrier/kT), so it includes the zero-point energy, which the barrier leaves out. Every method's rate has r²SCAN's prefactor, in which any other mode within 15 cm⁻¹ of zero counts as 15. The modes are the whole cell's, at the lower cutoff. Structures and charges are r²SCAN's. In, Ga and Zn count as bonded to O within 2.65, 2.35 and 2.5 Å, and to H within 2.45, 2.2 and 2.25. A bond to O is broken or made if it passes that by 0.15 Å on both sides. Coordinates are in Å from the O, the vacant site, the H or the middle of two H.", "film's_making": "The film is modelled by 8 cubic, periodic and stoichiometric cells of 168 atoms, with no surface and no hydrogen of their own. A learned potential cooled each from a melt, at 10 K/ps from 1,900 to 700 K, at no pressure. r²SCAN relaxed the cells to zero pressure, though a cube keeps a shear stress of about 1 GPa, and aged them: it put a vacancy (neutral, and +2) or a proton at each O, or a hydride beside each metal atom, relaxed, undid that and relaxed again, and kept any form that was over 0.04 eV lower with no O–O or metal–metal bond. A wider search can still find lower ones. A sputtered or ALD film isn't made so, and its structure may differ.", "known_errors": "At 34 sites r²SCAN's search was repeated with twice the effort and another seed. Of their 50 lowest barriers, 37 stayed within 0.05 eV. The rest moved by a median of 24%, and three several-fold, mostly as the defect began in another form. At the full cutoff and with opposite finite differences, 12 hops' r²SCAN prefactors moved by 0.08 of a decade (root mean square; 20%), but the harmonic approximation itself wasn't tested. Converged again in cells eight times as large, in r²SCAN at the lower cutoff, 61 barriers moved by 0.10 eV (root mean square; 12% of their mean), and most where the defect rearranges the film widely. Nine more had saddles whose filled level lay over r²SCAN's conduction edge or within 0.3 eV of it, and at least four of those ionised. Even with their electrons kept at the defect, the nine fell by 25% on average (17% in HSE06 at those structures), and two by over 75%. At the same structures, 31 r²SCAN barriers differed in VASP by 0.05 eV (root mean square; 6%). Against the RPA at the same structures, 36 barriers of defects with H were on average 12% lower in r²SCAN, and 7 to 8% in HSE06 and DD-PBE0, while HISS's scattered by 12%. For 24 of bare vacancies, the root mean square difference was 5% in HSE06 and DD-PBE0, 10% in r²SCAN and 14% in HISS. ", "lab_check": "We found no measured barrier or rate that is known to be this defect's, so these values are unchecked. Models of films' anneals and transistors' drift that were built on like calculations have missed their tests against measurements.", "cell": {"atoms": "In12 Ga36 Zn24 O96", "side_Å": 12.84, "film's_density_g/cm³": 5.48}, "site": "cell 8, site 146 (In2GaZn), an O that was chosen at random, apart from its cell's others", "charges": [{"charge": "+2", "start": {"vacant_O_site_in_the_perfect_film": {"its_metals_(and_how_many_O_each_has)": "Ga at 1.94 Å (4 O), Zn at 1.99 Å (4 O), In at 2.22 Å (6 O), In at 2.24 Å (5 O)", "Bader_charge_e": -1.29, "electron's_potential_energy_over_the_mean_at_O_eV": -0.18}}, "search": "13 relaxations at neighbouring places, 24 NEBs and 31 saddles", "hops": [{"hop": "the vacancy moves", "saddles_on_the_way": 3, "at_the_highest": "a rearrangement on the way", "film's_change": {"furthest_move": "O by 3.27 Å", "move_over_0.5_Å": "3 O, 1 Ga and 1 Zn", "bonds_broken": "1 Ga–O and 5 Zn–O", "bonds_made": "2 In–O, 1 Ga–O and 2 Zn–O"}, "saddle": {"its_unstable_mode_moves_most": "O", "moving_O's_metals": "Zn at 1.95 Å (4 O), In at 2.03 Å (4 O), Zn at 2.23 Å (4 O), Ga at 2.25 Å (5 O)", "atoms_within_3.5_Å_of_the_moving_O_xyz": "O 0.00 0.00 0.00; Zn -0.80 0.13 1.77; In 0.63 -1.88 -0.41; Zn 1.15 1.89 -0.27; Ga -0.48 0.48 -2.15; O 1.20 -0.70 -2.21; O -0.23 2.21 -1.61; O -1.51 1.95 1.24; O -2.39 0.54 -1.75; O -2.44 -2.08 0.08; O -0.35 -2.54 2.03; O 2.16 -2.30 0.88; O 2.98 1.42 -0.67; O 0.28 0.43 3.44", "imaginary_wavenumber_cm⁻¹": 52}, "end": {"metals_about_the_emptied_site": "InZn2"}, "end_over_the_start_eV": {"r²SCAN": -1.08, "HSE06": -1.05, "DD-PBE0": -1.09, "HISS": -1.19, "HSE06, relaxed": -1.05}, "barrier_eV": {"r²SCAN": 0.28, "HSE06": 0.4, "DD-PBE0": 0.44, "HISS": 0.54, "HSE06, relaxed": 0.4}, "barrier's_range_across_methods": {"eV": 0.26, "percent_of_their_mean": 63}, "zero-point_change_eV": -0.06, "other_saddles_that_slow_it": [{"over_r²SCAN's_highest_eV": {"r²SCAN": -0.03, "HSE06": -0.11, "DD-PBE0": -0.14, "HISS": -0.24}, "imaginary_wavenumber_cm⁻¹": 91, "zero-point_change_eV": -0.02, "prefactor_THz": {"100 °C": 12.0, "250 °C": 11.0, "400 °C": 11.0}}, {"over_r²SCAN's_highest_eV": {"r²SCAN": -0.12, "HSE06": -0.17, "DD-PBE0": -0.21, "HISS": -0.34}, "imaginary_wavenumber_cm⁻¹": 87, "zero-point_change_eV": -0.01, "prefactor_THz": {"100 °C": 5.8, "250 °C": 5.9, "400 °C": 5.9}}], "rates": {"100 °C": {"prefactor_THz": 23.0, "log10_of_the_rate_per_second": {"r²SCAN": 9.3, "HSE06": 7.9, "DD-PBE0": 7.4, "HISS": 6.0, "HSE06, relaxed": 7.9}, "range_in_decades": 3.3}, "250 °C": {"prefactor_THz": 19.0, "log10_of_the_rate_per_second": {"r²SCAN": 10.2, "HSE06": 9.3, "DD-PBE0": 9.0, "HISS": 8.0, "HSE06, relaxed": 9.3}, "range_in_decades": 2.2}, "400 °C": {"prefactor_THz": 17.0, "log10_of_the_rate_per_second": {"r²SCAN": 10.8, "HSE06": 10.1, "DD-PBE0": 9.9, "HISS": 9.1, "HSE06, relaxed": 10.1}, "range_in_decades": 1.6}}, "notes": ["Its rates count the other saddles given too, while the barrier and the prefactor beside them are those of r²SCAN's highest alone. A height over it is from single points at both saddles, as the search left them, with spin tested only at a narrow gap. Relaxed HSE06 takes HSE06's."]}, {"hop": "the vacancy moves", "saddles_on_the_way": 2, "film's_change": {"furthest_move": "O by 2.59 Å", "move_over_0.5_Å": "4 O, 2 Zn, 1 Ga and 1 In", "bonds_broken": "1 Ga–O and 3 Zn–O", "bonds_made": "4 In–O, 1 Ga–O and 2 Zn–O"}, "saddle": {"its_unstable_mode_moves_most": "Zn", "moving_O's_metals": "Ga at 1.92 Å (4 O), Zn at 2.11 Å (4 O), In at 2.21 Å (5 O), Zn at 2.36 Å (4 O)", "atoms_within_3.5_Å_of_the_moving_O_xyz": "O 0.00 0.00 0.00; Ga -0.76 1.76 -0.01; Zn -0.83 -1.48 -1.27; In 0.36 -0.63 2.09; Zn 1.33 0.11 -1.94; O -0.73 1.55 -1.88; O 0.48 -2.54 1.22; O 0.28 1.29 2.73; O 0.69 -1.64 -2.62; O -2.56 1.88 0.59; O -1.92 -0.73 -2.70; O -0.30 3.33 0.79; In -3.36 -0.09 0.76", "imaginary_wavenumber_cm⁻¹": 84}, "end": {"metals_about_the_emptied_site": "InZn2"}, "end_over_the_start_eV": {"r²SCAN": -0.26, "HSE06": -0.16, "DD-PBE0": -0.17, "HISS": -0.16, "HSE06, relaxed": -0.15}, "barrier_eV": {"r²SCAN": 0.4, "HSE06": 0.47, "DD-PBE0": 0.49, "HISS": 0.56, "HSE06, relaxed": 0.47}, "barrier's_range_across_methods": {"eV": 0.16, "percent_of_their_mean": 34}, "zero-point_change_eV": -0.05, "other_saddles_that_slow_it": [{"over_r²SCAN's_highest_eV": {"r²SCAN": -0.15, "HSE06": -0.18, "DD-PBE0": -0.19, "HISS": -0.25}, "imaginary_wavenumber_cm⁻¹": 91, "zero-point_change_eV": -0.02, "prefactor_THz": {"100 °C": 12.0, "250 °C": 11.0, "400 °C": 11.0}}], "rates": {"100 °C": {"prefactor_THz": 49.0, "log10_of_the_rate_per_second": {"r²SCAN": 8.3, "HSE06": 7.3, "DD-PBE0": 7.1, "HISS": 6.2, "HSE06, relaxed": 7.3}, "range_in_decades": 2.2}, "250 °C": {"prefactor_THz": 41.0, "log10_of_the_rate_per_second": {"r²SCAN": 9.7, "HSE06": 9.1, "DD-PBE0": 8.9, "HISS": 8.2, "HSE06, relaxed": 9.0}, "range_in_decades": 1.5}, "400 °C": {"prefactor_THz": 38.0, "log10_of_the_rate_per_second": {"r²SCAN": 10.5, "HSE06": 10.0, "DD-PBE0": 9.9, "HISS": 9.4, "HSE06, relaxed": 10.0}, "range_in_decades": 1.1}}, "notes": ["Its rates count the other saddle given too, while the barrier and the prefactor beside them are those of r²SCAN's highest alone. A height over it is from single points at both saddles, as the search left them, with spin tested only at a narrow gap. Relaxed HSE06 takes HSE06's."]}, {"hop": "the vacancy moves", "saddles_on_the_way": 1, "film's_change": {"furthest_move": "O by 2.75 Å", "move_over_0.5_Å": "3 O, 1 Ga and 1 Zn", "bonds_broken": "1 In–O, 1 Ga–O and 2 Zn–O", "bonds_made": "2 In–O, 1 Ga–O and 1 Zn–O"}, "saddle": {"its_unstable_mode_moves_most": "O", "moving_O's_metals": "Ga at 1.82 Å (4 O), In at 2.03 Å (5 O)", "atoms_within_3.5_Å_of_the_moving_O_xyz": "O 0.00 0.00 0.00; Ga 1.46 0.69 -0.84; In -1.42 -1.45 0.05; O 1.53 2.22 0.16; O -0.60 -2.08 1.87; In -0.39 2.68 0.92; O 1.22 0.17 -2.60; In 2.17 -1.57 1.14; O -2.06 -0.62 -2.05; O 3.07 -0.43 -0.57; Ga -0.56 -0.27 -3.13; O 2.31 0.10 2.24; Zn -2.72 1.17 -1.66; O -3.26 -0.83 0.73", "imaginary_wavenumber_cm⁻¹": 130}, "end": {"metals_about_the_emptied_site": "In2GaZn"}, "end_over_the_start_eV": {"r²SCAN": -0.67, "HSE06": -0.68, "DD-PBE0": -0.7, "HISS": -0.76, "HSE06, relaxed": -0.68}, "barrier_eV": {"r²SCAN": 0.4, "HSE06": 0.43, "DD-PBE0": 0.45, "HISS": 0.46, "HSE06, relaxed": 0.43}, "barrier's_range_across_methods": {"eV": 0.06, "percent_of_their_mean": 15}, "zero-point_change_eV": -0.03, "rates": {"100 °C": {"prefactor_THz": 18.0, "log10_of_the_rate_per_second": {"r²SCAN": 7.9, "HSE06": 7.4, "DD-PBE0": 7.1, "HISS": 7.0, "HSE06, relaxed": 7.5}, "range_in_decades": 0.9}, "250 °C": {"prefactor_THz": 17.0, "log10_of_the_rate_per_second": {"r²SCAN": 9.4, "HSE06": 9.1, "DD-PBE0": 8.9, "HISS": 8.8, "HSE06, relaxed": 9.1}, "range_in_decades": 0.6}, "400 °C": {"prefactor_THz": 17.0, "log10_of_the_rate_per_second": {"r²SCAN": 10.3, "HSE06": 10.0, "DD-PBE0": 9.8, "HISS": 9.8, "HSE06, relaxed": 10.0}, "range_in_decades": 0.5}}}]}, {"charge": "0", "start": {"vacant_O_site_in_the_perfect_film": {"its_metals_(and_how_many_O_each_has)": "Ga at 1.94 Å (4 O), Zn at 1.99 Å (4 O), In at 2.22 Å (6 O), In at 2.24 Å (5 O)", "Bader_charge_e": -1.29, "electron's_potential_energy_over_the_mean_at_O_eV": -0.18}, "trapped_electrons": {"of_the_highest_filled_level": "In with 3 O has 22% (and gains 0.71 e), Zn with 3 O has 21% (and gains 0.44 e)", "closest_of_those_metals": "In–Zn at 2.59 Å, against 3.34 in the perfect film"}}, "search": "14 relaxations at neighbouring places, 17 NEBs and 12 saddles", "ionising": "It can give electrons to the conduction band. In r²SCAN the lowest such way found has its top 0.80 eV over the start. That is only an upper bound, and has no rate, since the band lies well over its true edge at this k-point.", "hops": [{"hop": "the vacancy moves", "saddles_on_the_way": 3, "film's_change": {"furthest_move": "O by 3.08 Å", "move_over_0.5_Å": "3 O, 2 Ga, 4 Zn and 1 In", "bonds_broken": "2 Ga–O and 5 Zn–O", "bonds_made": "2 In–O, 1 Ga–O and 3 Zn–O"}, "saddle": {"its_unstable_mode_moves_most": "O", "moving_O's_metals": "Ga at 1.87 Å (4 O), In at 2.01 Å (4 O), In at 2.36 Å (6 O)", "atoms_within_3.5_Å_of_the_moving_O_xyz": "O 0.00 0.00 0.00; Ga 0.04 1.27 -1.37; In 1.61 -1.19 0.09; In -2.17 -0.58 -0.71; O -1.82 1.63 -0.95; O -1.99 -1.69 1.03; Zn 0.00 0.60 2.85; O 2.57 -0.08 -1.40; O 0.63 2.83 -0.65; O -0.54 2.43 2.12; O 0.14 0.88 -3.20; O 0.47 -1.44 3.01", "imaginary_wavenumber_cm⁻¹": 121}, "end": {"trapped_electrons": {"of_the_highest_filled_level": "Zn with 2 O has 24% (and gains 0.50 e), In with 4 O has 22% (and gains 0.61 e)", "closest_of_those_metals": "Zn–In at 2.71 Å, against 3.45 in the perfect film"}, "metals_about_the_emptied_site": "InZn2"}, "end_over_the_start_eV": {"r²SCAN": -0.94, "HSE06": -0.9, "DD-PBE0": -0.91, "HISS": -0.95, "HSE06, relaxed": -0.89}, "barrier_eV": {"r²SCAN": 0.76, "HSE06": 1.0, "DD-PBE0": 1.14, "HISS": 1.29, "HSE06, relaxed": 1.03}, "barrier's_range_across_methods": {"eV": 0.52, "percent_of_their_mean": 50}, "zero-point_change_eV": -0.04, "rates": {"100 °C": {"prefactor_THz": 74.0, "log10_of_the_rate_per_second": {"DD-PBE0": -1.5}}, "250 °C": {"prefactor_THz": 67.0, "log10_of_the_rate_per_second": {"DD-PBE0": 2.9}}, "400 °C": {"prefactor_THz": 64.0, "log10_of_the_rate_per_second": {"DD-PBE0": 5.3}}}, "notes": ["At the saddle, in r²SCAN, HSE06, HISS and relaxed HSE06, the highest filled level lies over the conduction edge or within 0.3 eV of it, so in a larger cell the band may take its electrons."]}]}], "note_on_the_runs": "A run of rough relaxations has up to four, with the time of all and the steps of the longest.", "run_times": ["rough r²SCAN relaxations of a search, in our DFT code, 8 runs (167 atoms): 106 to 427 s each on 8 vCPUs (AMD EPYC).", "rough r²SCAN bands, with their saddles and descents, in our DFT code, 41 runs (167 atoms): 129 to 1,586 s each on 8 vCPUs (AMD EPYC, Intel Xeon).", "r²SCAN saddle search and single point, in our DFT code, 4 runs (167 atoms): 188 to 372 s each on 8 vCPUs (AMD EPYC).", "single points in HSE06, DD-PBE0, HISS, with the search for lower states, in our DFT code (167 atoms): 40 s on one H100.", "HSE06 saddle search and single point, in our DFT code (167 atoms): 30 s on one H100.", "r²SCAN relaxation and single point, in our DFT code, 5 runs (167 atoms): 203 to 314 s each on 8 vCPUs (AMD EPYC).", "single points in HSE06, DD-PBE0, HISS, with the search for lower states, in our DFT code, 7 runs (167 atoms): 37 to 118 s each on one H200.", "HSE06 relaxation and single point, in our DFT code, 4 runs (167 atoms): 20 to 30 s each on one H200.", "the whole cell's rough r²SCAN force constants, by finite differences, in our DFT code, 5 runs (167 atoms): 151 to 173 s each on one H200.", "the whole cell's rough r²SCAN force constants, by finite differences, in our DFT code, 3 runs (167 atoms): 161 to 266 s each on one H100.", "HSE06 saddle search and single point, in our DFT code, 3 runs (167 atoms): 27 to 38 s each on one H200.", "single points in r²SCAN, HSE06, DD-PBE0, HISS, with the search for lower states, in our DFT code, 4 runs (167 atoms): 39 to 50 s each on one H100."]}